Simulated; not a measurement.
{"formula": "K2NbSi6O15", "space_group": "P-1", "property": "magnetic ground state among collinear orders", "method": {"name": "r²SCAN", "program": "dft", "known_error": "On insulators without a U in our tests, it told rightly whether a magnet has a net moment or is an antiferromagnet in 124 of 135, missed measured ordered moments by 0.4 μB on average, and gave an order to 9 of 22 that really have none. Its competing phases and elements may have used any of our builds. Put on one zero, their energies agreed within 0.13 meV per atom in nine of ten, but about one magnetic run in fifty ended in another state."}, "notes": ["The moments are spins alone, and a site's is that within a sphere whose radius is about 0.4 of its atom's shortest bond. That holds only a third to three quarters of a 4d or 5d ion's spin."], "caution": "Some of these results are doubtful; see the notes after them.", "values": {"magnetic_order": "ferromagnetic", "kind_of_order_is_decided_in_this_method": false, "net_moment_μB_per_formula_unit": 1.0, "magnetisation_T": 0.035, "site_moments_μB": {"Nb": 0.48}, "list_of_orders": [{"order": "spins opposed in all of the Nb–Nb pairs at 6.96 Å, all at 7.34 Å and none at 7.61 Å", "energy_meV_per_magnetic_atom": -0.2}, {"order": "spins opposed in all of the Nb–Nb pairs at 6.96 Å, none at 7.34 Å and none at 7.61 Å", "energy_meV_per_magnetic_atom": -0.2}, {"order": "spins opposed in all of the Nb–Nb pairs at 6.96 Å, none at 7.34 Å and all at 7.61 Å", "energy_meV_per_magnetic_atom": -0.2}, {"order": "spins opposed in all of the Nb–Nb pairs at 6.96 Å, all at 7.34 Å and all at 7.61 Å", "energy_meV_per_magnetic_atom": -0.2}, {"order": "parallel spins", "energy_meV_per_magnetic_atom": 0}]}, "structure": {"cell": {"a": 6.961, "b": 7.339, "c": 7.608, "alpha": 100.22, "beta": 105.14, "gamma": 112.51}, "sites": [["K", "2i", 0.2943, 0.7192, 0.8198], ["Nb", "1a", 0, 0, 0], ["Si", "2i", 0.1512, 0.8329, 0.3659], ["Si", "2i", 0.3036, 0.1894, 0.742], ["Si", "2i", 0.3198, 0.5017, 0.3179], ["O", "1h", 0.5, 0.5, 0.5], ["O", "2i", 0.1136, 0.2628, 0.6593], ["O", "2i", 0.1253, 0.275, 0.1951], ["O", "2i", 0.1901, 0.9036, 0.1874], ["O", "2i", 0.2109, 0.6434, 0.3972], ["O", "2i", 0.2776, 0.102, 0.9164], ["O", "2i", 0.2952, 0.0169, 0.5697], ["O", "2i", 0.4543, 0.6069, 0.1872]], "relaxed_in": "r²SCAN", "starting_structure": "a guess, made by putting other elements into another crystal's structure, and relaxing or resizing it with learned potentials"}, "ground_state": {"method": "r²SCAN", "program": "dft", "energy_above_hull_meV_per_atom": 0}, "notes_on_the_results": {"notes": ["By their coarse meshes of k-points, the list's energies can be several meV off.", "The lowest orders that were compared lie within 1 meV per magnetic atom of each other, so in this method the crystal would order only below about 10 K, if at all, unless other pairs of spins couple more strongly.", "The magnetic order is undecided, since the lowest states are too close to rank with confidence. One of them has opposed spins and no net moment, and the values are for another.", "No state is clearly lower than this one, of those found from nine collinear starts. The list's distances and energies, per Nb, are from rougher runs with fewer k-points, on the structure relaxed from parallel spins. With the full k-points, and relaxed only where that promised a gain, the best other state lies 0.2 meV per Nb lower. That is so slight that parallel spins are shown by convention. In the rougher runs, an opposed order at −0.2 meV per Nb has a gap in r²SCAN that is 0.07 eV wider than parallel spins'. The list leaves out further states, from 0.0 up.", "Without a U, the gap in r²SCAN of a compound with moments on an open d shell can be several times too narrow."]}}